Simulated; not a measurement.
{"material": "F-43m GaP(100) on C2/c BiO₂(100)", "family": "junctions of semiconductors and insulators", "design": {"substrate": "BiO2", "film": "GaP", "fit": 1}, "method": "One abrupt interface between two stoichiometric slabs in vacuum, at 0 K, with the film strained to the substrate. Indices are on the axes of each space group's standard setting. Each crystal was relaxed beforehand in r²SCAN+rVV10 in VASP. The learned potential PET-MAD ranked its faces and endings, and with D3 chose the arrangement, and but for magnetic metals and some other magnets set the film's thinning and inner displacements and each slab's far face, which DFT holds as they are. r²SCAN+rVV10 in our DFT code (PAW, 480 eV, dipole correction) relaxed up to 6 Å on each side of the interface, and the same atoms of each slab alone, for up to three pairs of endings. The values are those of the pair with the highest work of separation less the cost of its two cuts, which is the potential's less what the bare slabs gain in DFT. Band edges are those of the unstrained bulk crystals in HSE06, plus any spin–orbit shift from r²SCAN in VASP, lined up by the atoms' potentials in each slab's middle, and followed to the interface along any field there.", "check_against_measurements": {"summary": "The valence offsets were compared with published measurements on 103 pairs, whatever face was measured, and the conduction offsets on 40, many of them derived from measured gaps. They were 0.91 and 0.93 eV off (root mean square). Half of the valence offsets were within 0.38 eV, but 19 missed by over 1 eV, and the worst by 3.9 eV. Sorted afterwards, those with a face that is said to be made neutral by a partly filled plane, or with a warning of a field, did no better than predicting no change, and those with a gap of over 6 eV were about 1.2 eV off. The work and the dipole are unchecked. About a fifth of the library was added after this comparison: most of its magnets, ordered alloys and semimetals, every crystal of over 24 atoms, and those with Pr, Nd or a noble gas.", "properties": {"valence offset": {"bar": "missed, with a mean error in a change of 0.92 eV, against a bar of 0.35 and 1.76 for predicting no change", "least_change_taken_as_resolved": "0.95 eV"}, "conduction offset": {"bar": "missed, with a mean error in a change of 0.70 eV, against a bar of 0.35 and 1.42 for predicting no change", "least_change_taken_as_resolved": "0.95 eV"}}}, "known_limit": "Our DFT code often warns that a k-mesh, which is shifted off Γ, lacks the crystal's symmetry. For 107 bulk crystals with that warning, the HSE06 gaps were within 0.1 eV of VASP's. Its effect on the slabs is untested.", "warnings": ["Nothing tests how far the two crystals would react in time, or whether this interface could be grown. Other faces, endings or oxygen contents can give very different values."], "caution": "Some of these results are doubtful; see the notes after them.", "substrate": {"formula": "BiO2", "space_group": "C2/c", "lattice_lengths_A": [12.357, 5.165, 5.562], "face": "(100)", "cells_in_the_ending": 1, "outer_planes_before_relaxing": "Bi, O₂ at 1.1 Å, O₂ at 2.1 Å, Bi₂ at 2.9 Å (the cut goes through a plane of Bi₂, and leaves it partly filled, with Bi)", "on_the_relaxed_bare_face": "each element's outermost atom lies at a depth of 0.0 Å for Bi and 0.5 Å for O", "hse06_gap_eV": 2.31, "r2scan_rvv10_gap_without_spin_orbit_coupling_eV": 1.63, "spin_orbit_coupling_included": true, "bare_ionisation_energy_eV": 6.28, "bare_electron_affinity_eV": 3.97}, "film": {"formula": "GaP", "space_group": "F-43m", "lattice_lengths_A": [5.434, 5.434, 5.434], "face": "(100)", "cells_in_the_ending": 2, "outer_planes_before_relaxing": "P, Ga₂ at 1.4 Å, P₂ at 2.7 Å", "on_the_relaxed_bare_face": "each element's outermost atom lies at a depth of 0.0 Å for P and 1.6 Å for Ga", "note": "The lattice lengths are the unstrained crystal's, and the bare levels the strained film's.", "hse06_gap_eV": 2.21, "r2scan_rvv10_gap_without_spin_orbit_coupling_eV": 1.79, "spin_orbit_coupling_included": true, "bare_ionisation_energy_eV": 6.53, "bare_electron_affinity_eV": 4.32}, "fit": "2 cells of GaP(100) on 1 of BiO₂(100), with [001] along [010], in 28.7 Å² and 76 atoms; the film is strained by +2.4% and −5.0% in the plane and +1.5% along its normal", "values": {"valence_offset_eV": 0.37, "conduction_offset_eV": 0.27, "work_of_separation_J_per_m2": 4.54, "shortest_distance_across_A": 1.52, "interface_dipole_eV": 0.61, "alignment": "staggered (type II), with the lower conduction edge in BiO₂ and the higher valence edge in GaP"}, "standard_errors": {}, "definitions": {"valence_offset_eV": "The film's valence edge less the substrate's.", "conduction_offset_eV": "The film's conduction edge less the substrate's.", "work_of_separation_J_per_m2": "The energy to part the interface into two relaxed slabs, with the film still strained.", "shortest_distance_across_A": "The shortest distance between an atom of the substrate and one of the film.", "interface_dipole_eV": "How far joining raises the film's levels against the substrate's, from where a common vacuum level puts them."}, "search": ["the learned potential PET-MAD, with D3's dispersion, relaxed 32 placings of 2 pairs of endings, and has a work of separation of 4.41 J/m² for this one", "BiO₂ ends, before relaxing and in one cell of its face, in Bi, O₂ at 1.1 Å, O₂ at 2.1 Å, Bi₂ at 2.9 Å (the cut goes through a plane of Bi₂, and leaves it partly filled, with Bi)", "GaP(100) is made neutral by a partly filled outer plane, and ends, before relaxing and in 2 cells of its face, in P, Ga₂ at 1.4 Å, P₂ at 2.7 Å"], "other_endings": ["in the same DFT with GaP ending in Ga, P₂ at 1.4 Å, Ga₂ at 2.7 Å, which ranks 1.62 J/m² behind: valence offset +0.84 eV, conduction offset +0.74 eV, dipole −0.23 eV and work of separation 2.59 J/m², with a bare ionisation energy of 5.21 eV for GaP and Ga–O nearest across (its joined cell's furthest atom, of Ga, moved 1.46 Å; less sure, for a rearranged joined cell and the start of a reaction or of mixing)"], "bonding": "shortest distance across 1.52 Å (P–O, the film's atom first); contacts within 1.17 times their covalent radii and 0.7 Å of both atoms' shortest: P–O 10.4 per nm² at 1.52–1.56 Å", "structure": {"cell_A": [[5.165, 0.0, 0.0], [0.0, 5.562, 0.0], [0.0, 0.0, 57.6]], "symbols": "Bi O O O O Bi Bi O O O O Bi Bi O O O O Bi Bi O O O O Bi Bi O O O O Bi Bi O O O O Bi Bi O O O O Bi Bi O O O O Bi P Ga Ga P P Ga Ga P P Ga Ga P P Ga Ga P P Ga Ga P P Ga Ga P P Ga Ga P", "substrate_atoms": 48, "positions_from_the_learned_potential_A": [[3.7, 1.94, 6.94], [4.63, 3.8, 7.41], [0.4, 1.13, 7.47], [3.01, 0.51, 8.55], [2.36, 3.05, 8.44], [3.93, 4.29, 9.27], [1.23, 1.48, 9.32], [4.84, 2.61, 10.2], [0.38, 5.33, 10.16], [3.03, 4.74, 11.07], [2.12, 1.96, 11.13], [1.36, 3.85, 12.21], [3.8, 1.07, 12.21], [2.14, 0.16, 13.3], [3.02, 2.94, 13.3], [0.33, 2.33, 14.28], [4.83, 5.12, 14.28], [1.29, 0.66, 15.14], [3.87, 3.44, 15.14], [2.25, 4.54, 16.0], [2.92, 1.76, 16.0], [0.44, 1.15, 16.97], [4.73, 3.93, 16.97], [3.95, 0.25, 18.07], [1.22, 3.03, 18.07], [4.73, 2.13, 19.16], [0.44, 4.91, 19.16], [2.92, 4.3, 20.14], [2.25, 1.52, 20.14], [3.87, 2.62, 21.0], [1.29, 5.4, 21.0], [4.83, 0.94, 21.86], [0.33, 3.72, 21.86], [3.02, 3.11, 22.83], [2.14, 0.33, 22.83], [1.36, 2.21, 23.93], [3.8, 4.99, 23.93], [2.15, 4.03, 25.08], [2.95, 1.27, 25.12], [0.31, 0.85, 25.79], [4.71, 3.81, 26.09], [1.28, 4.81, 26.78], [4.03, 1.97, 26.83], [1.16, 2.38, 28.0], [3.0, 0.64, 29.53], [0.24, 0.1, 30.01], [3.74, 3.75, 29.73], [1.42, 2.05, 29.92], [4.92, 3.89, 50.66], [0.79, 2.89, 48.96], [3.99, 5.01, 48.96], [4.97, 1.16, 47.69], [2.38, 3.96, 47.62], [1.1, 5.37, 46.25], [3.67, 2.53, 46.26], [4.97, 3.95, 44.89], [2.39, 1.17, 44.87], [1.1, 2.56, 43.51], [3.68, 5.34, 43.51], [4.97, 1.17, 42.13], [2.39, 3.95, 42.13], [1.1, 5.34, 40.75], [3.68, 2.56, 40.75], [4.97, 3.95, 39.37], [2.39, 1.17, 39.37], [1.1, 2.56, 38.0], [3.68, 5.34, 38.0], [4.97, 1.17, 36.65], [2.38, 3.96, 36.59], [1.06, 5.39, 35.24], [3.7, 2.5, 35.26], [4.95, 3.94, 33.9], [2.39, 1.15, 33.79], [1.72, 3.2, 32.9], [3.39, 5.0, 32.49], [3.94, 5.17, 30.25]], "relaxed_positions_A": [[3.7, 1.94, 6.94], [4.63, 3.8, 7.41], [0.4, 1.13, 7.47], [3.01, 0.51, 8.55], [2.36, 3.05, 8.44], [3.93, 4.29, 9.27], [1.23, 1.48, 9.32], [4.84, 2.61, 10.2], [0.38, 5.33, 10.16], [3.03, 4.74, 11.07], [2.12, 1.96, 11.13], [1.36, 3.85, 12.21], [3.8, 1.07, 12.21], [2.14, 0.16, 13.3], [3.02, 2.94, 13.3], [0.33, 2.33, 14.28], [4.83, 5.12, 14.28], [1.29, 0.66, 15.14], [3.87, 3.44, 15.14], [2.25, 4.54, 16.0], [2.92, 1.76, 16.0], [0.44, 1.15, 16.97], [4.73, 3.93, 16.97], [3.95, 0.25, 18.07], [1.22, 3.03, 18.07], [4.73, 2.13, 19.16], [0.44, 4.91, 19.16], [2.92, 4.3, 20.14], [2.25, 1.52, 20.14], [3.87, 2.62, 21.0], [1.29, 5.4, 21.0], [4.83, 0.94, 21.86], [0.33, 3.72, 21.86], [3.02, 3.11, 22.83], [2.14, 0.33, 22.83], [1.36, 2.21, 23.93], [3.8, 4.99, 23.93], [2.16, 4.03, 25.08], [2.94, 1.26, 25.13], [0.28, 0.82, 25.77], [4.72, 3.79, 26.08], [1.27, 4.81, 26.77], [4.03, 1.96, 26.83], [1.19, 2.32, 27.98], [3.04, 0.66, 29.55], [0.27, 0.12, 30.06], [3.79, 3.77, 29.73], [1.43, 2.06, 29.9], [4.9, 3.88, 50.7], [0.78, 2.87, 49.0], [3.97, 5.0, 49.01], [4.96, 1.15, 47.73], [2.37, 3.94, 47.66], [1.09, 5.35, 46.29], [3.65, 2.51, 46.3], [4.95, 3.93, 44.94], [2.37, 1.15, 44.91], [1.08, 2.54, 43.55], [3.66, 5.32, 43.55], [4.95, 1.15, 42.17], [2.37, 3.93, 42.17], [1.08, 5.32, 40.79], [3.66, 2.54, 40.79], [4.95, 3.93, 39.42], [2.37, 1.15, 39.42], [1.08, 2.54, 38.04], [3.66, 5.32, 38.04], [4.96, 1.15, 36.69], [2.37, 3.94, 36.63], [1.06, 5.38, 35.27], [3.7, 2.49, 35.29], [4.93, 3.94, 33.93], [2.38, 1.14, 33.83], [1.7, 3.19, 32.9], [3.37, 4.98, 32.5], [3.97, 5.19, 30.27]], "largest_force_eV_per_A": 0.033}, "notes_on_the_results": {"warnings": ["BiO₂'s bare levels, and so the dipole, are those of its partly filled plane, and may be far from a real surface's. So may the line-up, where the crystals hardly bond.", "Alone, the slab of GaP has states deep in its gap, as a face that isn't fully reconstructed does. Its bare levels, the dipole and the work may therefore be far from a real surface's, and so may the line-up where the crystals hardly bond.", "The joined cell has rearranged, moving an atom of O in BiO₂ by 2.0 Å and an atom of P in GaP by 2.2 Å, and another search could end elsewhere.", "The crystals have begun to react or mix, and the values include that. These atoms have lost at least half of their shortest bonds to their own crystal, and are bonded to the other: 3 O of BiO₂ (from Bi to P) and 1 P of GaP (from Ga to O)."]}, "run_times": ["structure search with the learned potential PET-MAD and D3 (76 atoms): 229 s on 16 vCPUs (AMD EPYC).", "r²SCAN+rVV10 potentials and edges of a bulk crystal in our DFT code, 2 runs (2 to 12 atoms): 3 to 20 s each on 16 vCPUs (AMD EPYC).", "HSE06 band edges of a bulk crystal in our DFT code, 2 runs (2 to 12 atoms): 8 to 13 s each on 16 vCPUs (AMD EPYC, Intel Xeon).", "r²SCAN+rVV10 relaxation of a slab in our DFT code, 5 runs (28 to 76 atoms): 46 to 362 s each on 16 vCPUs (AMD EPYC, Intel Xeon).", "r²SCAN+rVV10 single point of a slab in our DFT code, 5 runs (28 to 76 atoms): 15 to 124 s each on 16 vCPUs (AMD EPYC, Intel Xeon)."]}